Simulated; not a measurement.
{"formula": "CuZr2Se4", "space_group": "Fd-3m", "property": "plasma frequency and Fermi velocity", "method": {"name": "r²SCAN", "program": "The DFT code and BoltzTraP2 26.3.1", "known_error": "In our tests on 28 metals, its plasma frequencies missed the measured ones by 13% in the median and were mostly too high, most of all in the magnets Fe and FeSn, at 1.7 and 2.6 times the measured."}, "notes": ["BoltzTraP2 interpolated the bands from 35 irreducible k-points. The sums over the Fermi surface are at 300 K, without spin–orbit coupling. The plasma frequency is Drude's, unscreened. All electrons are taken to have one mean free path λ, which isn't calculated. Correlations that make electrons heavier are left out."], "values": {"plasma_frequency_eV": 2.97, "rms_fermi_velocity_1e5_m_per_s": 4.16, "resistivity_times_mean_free_path_1e-16_ohm_m2": 23.9}, "structure": {"origin_choice": 2, "cell": {"a": 10.904}, "sites": [["Cu", "8a", 0.125, 0.125, 0.125], ["Zr", "16d", 0.5, 0.5, 0.5], ["Se", "32e", 0.2513, 0.2513, 0.2513]], "relaxed_in": "r²SCAN", "starting_structure": "a guess, made by putting other elements into another crystal's structure, and relaxing or resizing it with learned potentials"}, "ground_state": {"method": "r²SCAN", "program": "dft", "energy_above_hull_meV_per_atom": 54, "magnetic_order": "none"}, "notes_on_the_results": {"notes": ["On their own k-mesh, these sums have 0.45 states per eV and atom at the Fermi level."]}, "run_times": {"this_property": ["r²SCAN single point with band energies, 2 runs (14 atoms, 5×5×5 k-mesh): 26 s (bands at 16 k-points) and 32 s (bands at 35 k-points) on 4 vCPUs (AMD EPYC).", "r²SCAN single point with band energies (14 atoms, 5×5×5 k-mesh, bands at 320 k-points): 36 s on 16 vCPUs (AMD EPYC).", "BoltzTraP2, band interpolation and Boltzmann transport, 2 runs (14 atoms, 6 bands): 2 s (35 irreducible k-points) and 3 s (16 irreducible k-points) on 4 vCPUs (AMD EPYC).", "Together these used 14 vCPU-minutes."]}}